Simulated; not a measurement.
{"material": "P-6m2 LiPd(0001) on Pnna GeAsSe(001)", "family": "metals on semiconductors and insulators", "design": {"substrate": "GeAsSe", "film": "LiPd", "fit": 1}, "method": "One abrupt interface between two stoichiometric slabs in vacuum, at 0 K, with the film strained to the substrate. Indices are on the axes of each space group's standard setting. Each crystal was relaxed beforehand in r²SCAN+rVV10 in VASP. The learned potential PET-MAD ranked its faces and endings, and with D3 chose the arrangement, and but for magnetic metals and some other magnets set the film's thinning and inner displacements and each slab's far face, which DFT holds as they are. r²SCAN+rVV10 in our DFT code (PAW, 480 eV, dipole correction) relaxed up to 6 Å on each side of the interface, and the same atoms of each slab alone, for up to three pairs of endings. The values are those of the pair with the highest work of separation less the cost of its two cuts, which is the potential's less what the bare slabs gain in DFT. Band edges are those of the unstrained bulk crystals in HSE06, plus any spin–orbit shift from r²SCAN in VASP, lined up by the atoms' potentials in each slab's middle, and followed to the interface along any field there.", "check_against_measurements": {"summary": "The barriers were compared with published measurements on 249 pairs, whatever face was measured and with a pair's two barriers related by its measured gap, and were 0.45 eV off for electrons and 0.53 for holes (root mean square), with the largest misses on wide gaps. Their differences between two substrates under one metal beat predicting none, though for electrons only narrowly without the gaps of over 5 eV, but those between two metals on one substrate didn't: they were 0.44 eV off against 0.38, though 70% of those measured at 0.2 eV or more had the right sign. The works were compared with those of 62 pairs, mostly from liquid drops on ceramics or glass and then raised by 28% (the median by which the solid metals' calculated surface energies exceed their liquids' measured surface tensions), and were 0.76 J/m² too high on average, most of all on nitrides, SiC and diamond, and their differences were worse than predicting none (1.04 against 0.54 J/m²). The dipole is unchecked. Where two metals' barriers were calculated to differ by 0.65 eV or more, the measured difference was typically a third of that, so a ranking of metals is the calculation's, and may not hold in real contacts. The 25 electron barriers that were calculated at 0.6 eV or less, with 1.5 eV or more for holes, were 0.5 eV too low on average. About a fifth of the library was added after this comparison: most of its magnets, ordered alloys and semimetals, every crystal of over 24 atoms, and those with Pr, Nd or a noble gas. Eleven electron barriers with those metals, seven of them Cr's, were then 0.77 eV off, or 0.43 without Cr on BN, which was 2.2 eV too low. Three more were stopped unfinished.", "properties": {"electron barrier": {"bar": "missed, with an error in a change of substrate of 0.63 eV, against a bar of 0.40 and 1.31 for predicting no change", "least_change_taken_as_resolved": "0.65 eV"}, "hole barrier": {"bar": "missed, with an error in a change of substrate of 0.80 eV, against a bar of 0.40 and 1.71 for predicting no change", "least_change_taken_as_resolved": "0.8 eV"}}, "failed": {"a barrier's change between two metals on one substrate": "an error of 0.44 eV, against a bar of 0.40 and 0.38 for predicting no change", "work of separation": "an error in a change of 1.04 J/m², against a bar of 0.45 and 0.54 for predicting no change"}}, "known_limit": "Against measurements of liquid metals on crystals with a gap, this method's works of separation did worse than predicting no change. They are those of ideal, clean faces, and can be many times the measured ones, above all on diamond, SiC and nitrides.", "warnings": ["Nothing tests how far the two crystals would react in time, or whether this interface could be grown. Other faces, endings or oxygen contents can give very different values."], "caution": "Some of these results are doubtful; see the notes after them.", "substrate": {"formula": "GeAsSe", "space_group": "Pnna", "lattice_lengths_A": [5.091, 10.189, 11.843], "face": "(001)", "cells_in_the_ending": 1, "outer_planes_before_relaxing": "As₂Se₂, Ge₃ at 1.6 Å, Ge at 1.8 Å", "on_the_relaxed_bare_face": "each element's outermost atom lies at a depth of 0.0 Å for Se, 0.3 Å for As and 1.5 Å for Ge", "hse06_gap_eV": 2.28, "r2scan_rvv10_gap_without_spin_orbit_coupling_eV": 1.83, "spin_orbit_coupling_included": true, "bare_ionisation_energy_eV": 6.04, "bare_electron_affinity_eV": 3.76}, "film": {"formula": "LiPd", "space_group": "P-6m2", "lattice_lengths_A": [2.76, 2.76, 4.127], "face": "(0001)", "cells_in_the_ending": 1, "outer_planes_before_relaxing": "Li, Pd at 2.1 Å", "on_the_relaxed_bare_face": "each element's outermost atom lies at a depth of 0.0 Å for Li and 1.9 Å for Pd", "note": "The lattice lengths are the unstrained crystal's, and the bare levels the strained film's.", "bare_work_function_eV": 3.58}, "fit": "15 cells of LiPd(0001) on 2 of GeAsSe(001), with [5-720] along [100], in 103.7 Å² and 186 atoms; the film is strained by +4.4% and +0.4% in the plane and −1.2% along its normal", "values": {"electron_barrier_eV": 0.95, "hole_barrier_eV": 1.33, "work_of_separation_J_per_m2": 1.47, "shortest_distance_across_A": 2.33, "interface_dipole_eV": -1.13}, "standard_errors": {}, "definitions": {"electron_barrier_eV": "The substrate's conduction edge less the Fermi level.", "hole_barrier_eV": "The Fermi level less the substrate's valence edge.", "work_of_separation_J_per_m2": "The energy to part the interface into two relaxed slabs, with the film still strained.", "shortest_distance_across_A": "The shortest distance between an atom of the substrate and one of the film.", "interface_dipole_eV": "How far joining raises the film's levels against the substrate's, from where a common vacuum level puts them."}, "search": ["the learned potential PET-MAD, with D3's dispersion, relaxed 32 placings of 2 pairs of endings, and has a work of separation of 1.67 J/m² for this one", "GeAsSe ends, before relaxing and in one cell of its face, in As₂Se₂, Ge₃ at 1.6 Å, Ge at 1.8 Å", "LiPd ends, before relaxing and in one cell of its face, in Li, Pd at 2.1 Å"], "other_endings": ["in the same DFT with LiPd ending in Pd, Li at 2.1 Å, which ranks 0.42 J/m² behind: electron barrier 1.04 eV, hole barrier 1.24 eV, dipole +0.49 eV and work of separation 1.03 J/m², with a bare work function of 5.29 eV for LiPd and Pd–Se nearest across (its joined cell's furthest atom, of As, moved 0.28 Å)"], "bonding": "shortest distance across 2.33 Å (Li–Se, the film's atom first); contacts within 1.17 times their covalent radii and 0.7 Å of both atoms' shortest: Li–Se 18.3 per nm² at 2.33–2.89 Å, Li–As 12.5 per nm² at 2.47–2.78 Å, Pd–Se 2.9 per nm² at 2.64–2.94 Å, Li–Ge 1.9 per nm² at 2.73–2.77 Å", "structure": {"cell_A": [[10.182, 0.0, 0.0], [0.0, 10.189, 0.0], [0.0, 0.0, 46.08]], "symbols": "Se Se As As Ge Ge Ge Ge As As Se Se Se Se As As Ge Ge Ge Ge As As Se Se Se Se As As Ge Ge Ge Ge As As Se Se Se Se As As Ge Ge Ge Ge As As Se Se Se Se As As Ge Ge Ge Ge As As Se Se Se Se As As Ge Ge Ge Ge As As Se Se Se Se As As Ge Ge Ge Ge As As Se Se Se Se As As Ge Ge Ge Ge As As Se Se Pd Li Pd Li Pd Li Pd Li Pd Li Pd Li Pd Li Pd Li Pd Li Pd Li Pd Li Pd Li Pd Li Pd Li Pd Li Pd Li Pd Li Pd Li Pd Li Pd Li Pd Li Pd Li Pd Li Pd Li Pd Li Pd Li Pd Li Pd Li Pd Li Pd Li Pd Li Pd Li Pd Li Pd Li Pd Li Pd Li Pd Li Pd Li Pd Li Pd Li Pd Li Pd Li Pd Li Pd Li Pd Li", "substrate_atoms": 96, "positions_from_the_learned_potential_A": [[4.74, 1.58, 6.54], [2.9, 8.61, 6.54], [0.4, 5.96, 6.82], [2.15, 4.23, 6.82], [3.82, 10.19, 8.02], [1.52, 7.64, 8.22], [1.03, 2.56, 8.21], [3.82, 5.1, 8.42], [0.41, 9.31, 9.62], [2.15, 0.88, 9.62], [4.72, 3.49, 9.89], [2.92, 6.7, 9.89], [0.36, 6.69, 12.52], [2.18, 3.5, 12.52], [4.69, 0.87, 12.75], [2.95, 9.32, 12.75], [1.27, 5.09, 14.0], [3.6, 2.55, 14.18], [4.04, 7.64, 14.18], [1.27, 0.0, 14.35], [4.69, 4.22, 15.61], [2.95, 5.97, 15.61], [0.36, 8.6, 15.84], [2.18, 1.59, 15.84], [4.73, 1.59, 18.44], [2.91, 8.6, 18.44], [0.4, 5.97, 18.67], [2.15, 4.22, 18.67], [3.82, 0.0, 19.92], [1.5, 7.64, 20.1], [1.05, 2.55, 20.1], [3.82, 5.09, 20.28], [0.4, 9.32, 21.53], [2.15, 0.87, 21.53], [4.73, 3.5, 21.76], [2.91, 6.69, 21.76], [0.22, 7.1, 24.68], [2.09, 3.93, 24.56], [4.43, 1.02, 24.35], [3.17, 9.15, 24.34], [1.38, 5.58, 26.1], [3.31, 2.46, 25.96], [4.29, 7.71, 25.96], [1.28, 9.34, 25.96], [4.78, 3.45, 27.56], [2.91, 6.64, 27.6], [9.6, 8.41, 28.44], [1.95, 1.38, 27.7], [9.83, 1.58, 6.54], [7.99, 8.61, 6.54], [5.49, 5.96, 6.82], [7.24, 4.23, 6.82], [8.91, 10.19, 8.02], [6.61, 7.64, 8.22], [6.12, 2.56, 8.21], [8.91, 5.1, 8.42], [5.5, 9.31, 9.62], [7.24, 0.88, 9.62], [9.81, 3.49, 9.89], [8.02, 6.7, 9.89], [5.46, 6.69, 12.52], [7.27, 3.5, 12.52], [9.78, 0.87, 12.75], [8.04, 9.32, 12.75], [6.36, 5.09, 14.0], [8.69, 2.55, 14.18], [9.13, 7.64, 14.18], [6.36, 0.0, 14.35], [9.78, 4.22, 15.61], [8.04, 5.97, 15.61], [5.46, 8.6, 15.84], [7.27, 1.59, 15.84], [9.82, 1.59, 18.44], [8.0, 8.6, 18.44], [5.49, 5.97, 18.67], [7.24, 4.22, 18.67], [8.91, 0.0, 19.92], [6.59, 7.64, 20.1], [6.14, 2.55, 20.1], [8.91, 5.09, 20.28], [5.49, 9.32, 21.53], [7.24, 0.87, 21.53], [9.82, 3.5, 21.76], [8.0, 6.69, 21.76], [5.55, 6.26, 24.56], [7.44, 3.11, 24.64], [9.94, 0.64, 24.54], [7.88, 9.55, 24.54], [6.27, 4.6, 26.1], [9.17, 2.36, 26.21], [8.64, 7.84, 26.21], [6.35, 0.88, 25.95], [9.94, 4.42, 27.47], [7.88, 5.78, 27.46], [5.61, 8.88, 27.66], [8.15, 1.85, 28.42], [6.19, 7.27, 39.54], [6.68, 5.73, 37.59], [6.2, 7.28, 35.53], [6.65, 5.73, 33.55], [6.16, 7.26, 31.51], [6.6, 5.64, 29.68], [6.87, 9.99, 39.54], [7.36, 8.45, 37.59], [6.88, 9.99, 35.53], [7.39, 8.42, 33.54], [6.86, 9.93, 31.52], [7.27, 8.1, 29.39], [7.55, 2.52, 39.54], [8.04, 0.98, 37.59], [7.56, 2.52, 35.53], [8.04, 0.95, 33.57], [7.6, 2.43, 31.53], [8.56, 10.14, 29.72], [3.48, 6.59, 39.54], [3.97, 5.05, 37.59], [3.48, 6.6, 35.53], [3.97, 5.08, 33.53], [3.43, 6.57, 31.47], [3.93, 5.06, 29.38], [4.16, 9.31, 39.54], [4.64, 7.77, 37.59], [4.16, 9.31, 35.53], [4.61, 7.81, 33.49], [4.13, 9.35, 31.36], [4.53, 7.69, 29.56], [4.84, 1.84, 39.54], [5.32, 0.3, 37.59], [4.84, 1.84, 35.53], [5.32, 0.29, 33.51], [4.88, 1.79, 31.43], [5.99, 0.6, 29.3], [5.52, 4.56, 39.54], [6.0, 3.02, 37.59], [5.52, 4.56, 35.53], [6.05, 3.0, 33.51], [5.47, 4.51, 31.49], [6.2, 3.02, 29.55], [0.76, 5.92, 39.54], [1.25, 4.37, 37.59], [0.77, 5.92, 35.53], [1.27, 4.4, 33.56], [0.74, 5.93, 31.55], [1.33, 4.49, 29.58], [1.44, 8.63, 39.54], [1.93, 7.09, 37.59], [1.45, 8.63, 35.53], [1.94, 7.1, 33.56], [1.47, 8.64, 31.59], [1.56, 7.33, 29.54], [2.12, 1.16, 39.54], [2.61, 9.81, 37.59], [2.12, 1.16, 35.53], [2.63, 9.84, 33.51], [2.15, 1.17, 31.42], [3.52, 9.92, 28.73], [2.8, 3.88, 39.54], [3.29, 2.34, 37.59], [2.8, 3.88, 35.53], [3.32, 2.34, 33.5], [2.8, 3.88, 31.49], [3.35, 2.37, 29.54], [8.91, 7.95, 39.54], [9.4, 6.41, 37.59], [8.91, 7.96, 35.53], [9.39, 6.44, 33.55], [8.92, 8.0, 31.53], [9.3, 6.35, 29.67], [9.59, 0.48, 39.54], [10.08, 9.13, 37.59], [9.59, 0.48, 35.53], [10.07, 9.11, 33.58], [9.68, 0.52, 31.66], [1.03, 9.88, 29.55], [0.09, 3.2, 39.54], [0.57, 1.66, 37.59], [0.09, 3.2, 35.53], [0.65, 1.66, 33.56], [0.12, 3.24, 31.59], [0.27, 2.02, 29.47], [8.23, 5.24, 39.54], [8.72, 3.7, 37.59], [8.23, 5.24, 35.53], [8.72, 3.66, 33.56], [8.18, 5.23, 31.61], [8.73, 3.8, 29.71]], "relaxed_positions_A": [[4.74, 1.58, 6.54], [2.9, 8.61, 6.54], [0.4, 5.96, 6.82], [2.15, 4.23, 6.82], [3.82, 10.19, 8.02], [1.52, 7.64, 8.22], [1.03, 2.56, 8.21], [3.82, 5.1, 8.42], [0.41, 9.31, 9.62], [2.15, 0.88, 9.62], [4.72, 3.49, 9.89], [2.92, 6.7, 9.89], [0.36, 6.69, 12.52], [2.18, 3.5, 12.52], [4.69, 0.87, 12.75], [2.95, 9.32, 12.75], [1.27, 5.09, 14.0], [3.6, 2.55, 14.18], [4.04, 7.64, 14.18], [1.27, 0.0, 14.35], [4.69, 4.22, 15.61], [2.95, 5.97, 15.61], [0.36, 8.6, 15.84], [2.18, 1.59, 15.84], [4.73, 1.59, 18.44], [2.91, 8.6, 18.44], [0.4, 5.97, 18.67], [2.15, 4.22, 18.67], [3.82, 0.0, 19.92], [1.5, 7.64, 20.1], [1.05, 2.55, 20.1], [3.82, 5.09, 20.28], [0.4, 9.32, 21.53], [2.15, 0.87, 21.53], [4.73, 3.5, 21.76], [2.91, 6.69, 21.76], [0.21, 7.33, 24.71], [2.08, 4.19, 24.73], [4.38, 1.28, 24.42], [3.25, 9.34, 24.38], [1.33, 5.89, 26.24], [3.38, 2.79, 26.12], [4.39, 7.83, 26.02], [1.14, 9.5, 25.77], [4.96, 3.73, 27.68], [2.86, 7.02, 27.66], [9.93, 8.7, 29.57], [2.05, 1.69, 27.91], [9.83, 1.58, 6.54], [7.99, 8.61, 6.54], [5.49, 5.96, 6.82], [7.24, 4.23, 6.82], [8.91, 10.19, 8.02], [6.61, 7.64, 8.22], [6.12, 2.56, 8.21], [8.91, 5.1, 8.42], [5.5, 9.31, 9.62], [7.24, 0.88, 9.62], [9.81, 3.49, 9.89], [8.02, 6.7, 9.89], [5.46, 6.69, 12.52], [7.27, 3.5, 12.52], [9.78, 0.87, 12.75], [8.04, 9.32, 12.75], [6.36, 5.09, 14.0], [8.69, 2.55, 14.18], [9.13, 7.64, 14.18], [6.36, 0.0, 14.35], [9.78, 4.22, 15.61], [8.04, 5.97, 15.61], [5.46, 8.6, 15.84], [7.27, 1.59, 15.84], [9.82, 1.59, 18.44], [8.0, 8.6, 18.44], [5.49, 5.97, 18.67], [7.24, 4.22, 18.67], [8.91, 0.0, 19.92], [6.59, 7.64, 20.1], [6.14, 2.55, 20.1], [8.91, 5.09, 20.28], [5.49, 9.32, 21.53], [7.24, 0.87, 21.53], [9.82, 3.5, 21.76], [8.0, 6.69, 21.76], [5.56, 6.36, 24.6], [7.59, 3.33, 24.73], [9.92, 0.75, 24.29], [7.87, 9.67, 24.59], [6.48, 4.84, 26.2], [9.58, 2.61, 26.13], [8.95, 8.5, 26.57], [6.52, 1.17, 25.91], [9.92, 4.77, 27.65], [8.0, 6.23, 27.52], [5.78, 9.02, 27.71], [8.35, 1.78, 28.17], [6.12, 7.12, 39.76], [6.61, 5.58, 37.8], [6.13, 7.12, 35.75], [6.61, 5.6, 33.7], [6.07, 7.07, 31.62], [6.57, 5.44, 29.63], [6.8, 9.84, 39.76], [7.29, 8.3, 37.8], [6.81, 9.84, 35.75], [7.3, 8.28, 33.77], [6.71, 9.76, 31.76], [7.37, 8.01, 29.52], [7.48, 2.36, 39.76], [7.97, 0.82, 37.8], [7.48, 2.37, 35.75], [7.97, 0.82, 33.77], [7.51, 2.29, 31.72], [8.1, 10.41, 29.89], [3.41, 6.44, 39.76], [3.9, 4.9, 37.8], [3.41, 6.44, 35.75], [3.94, 4.92, 33.71], [3.39, 6.43, 31.65], [3.79, 5.13, 29.47], [4.09, 9.16, 39.76], [4.57, 7.62, 37.8], [4.09, 9.16, 35.75], [4.57, 7.65, 33.71], [4.01, 9.16, 31.67], [4.52, 7.72, 29.62], [4.77, 1.69, 39.76], [5.25, 0.14, 37.8], [4.77, 1.69, 35.75], [5.24, 0.16, 33.76], [4.82, 1.66, 31.7], [5.22, 0.07, 29.77], [5.44, 4.4, 39.76], [5.93, 2.86, 37.8], [5.45, 4.41, 35.75], [5.98, 2.9, 33.72], [5.42, 4.34, 31.57], [6.32, 2.6, 29.52], [0.69, 5.76, 39.76], [1.18, 4.22, 37.8], [0.7, 5.76, 35.75], [1.21, 4.22, 33.76], [0.68, 5.66, 31.73], [1.22, 3.86, 29.62], [1.37, 8.48, 39.76], [1.86, 6.94, 37.8], [1.38, 8.48, 35.75], [1.87, 6.95, 33.73], [1.37, 8.49, 31.72], [1.61, 6.96, 29.8], [2.05, 1.01, 39.76], [2.54, 9.65, 37.8], [2.05, 1.01, 35.75], [2.51, 9.68, 33.73], [2.09, 1.03, 31.64], [3.76, 10.34, 26.88], [2.73, 3.72, 39.76], [3.22, 2.18, 37.8], [2.73, 3.73, 35.75], [3.23, 2.19, 33.72], [2.74, 3.75, 31.67], [3.51, 2.33, 29.75], [8.84, 7.8, 39.76], [9.33, 6.26, 37.8], [8.84, 7.8, 35.75], [9.33, 6.26, 33.74], [8.76, 7.78, 31.75], [9.33, 6.24, 29.81], [9.52, 0.33, 39.76], [10.0, 8.98, 37.8], [9.52, 0.33, 35.75], [10.0, 8.93, 33.77], [9.55, 0.33, 31.85], [2.19, 9.57, 29.42], [0.01, 3.04, 39.76], [0.5, 1.5, 37.8], [0.02, 3.05, 35.75], [0.54, 1.49, 33.77], [0.06, 2.99, 31.75], [0.2, 1.17, 29.57], [8.16, 5.08, 39.76], [8.65, 3.54, 37.8], [8.16, 5.08, 35.75], [8.68, 3.52, 33.74], [8.11, 5.02, 31.7], [8.79, 3.53, 29.79]], "largest_force_eV_per_A": 0.043}, "notes_on_the_results": {"warnings": ["The joined cell has rearranged, moving an atom of Se in GeAsSe by 2.0 Å and an atom of Li in LiPd by 3.1 Å, and another search could end elsewhere.", "The crystals have begun to react or mix, and the values include that. These atoms have lost at least half of their shortest bonds to their own crystal, and are bonded to the other: 2 Se of GeAsSe (from Ge to Li) and 1 Li of LiPd (from Li to Se)."]}, "run_times": ["structure search with the learned potential PET-MAD and D3 (186 atoms): 412 s on 16 vCPUs (Intel Xeon).", "r²SCAN+rVV10 potentials and edges of a bulk crystal in our DFT code (24 atoms): 32 s on 16 vCPUs (Intel Xeon).", "HSE06 band edges of a bulk crystal in our DFT code (24 atoms): 33 s on 60 vCPUs (Intel Xeon).", "r²SCAN+rVV10 relaxation of a slab in our DFT code, 5 runs (90 to 186 atoms): 41 to 2,546 s each on 16 vCPUs (Intel Xeon).", "r²SCAN+rVV10 single point of a slab in our DFT code, 2 runs (186 atoms): 254 to 381 s each on 60 vCPUs (AMD EPYC).", "r²SCAN+rVV10 single point of a slab in our DFT code, 3 runs (90 to 96 atoms): 113 to 191 s each on 16 vCPUs (AMD EPYC, Intel Xeon)."]}